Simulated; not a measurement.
{"what": "the Ga 2p XPS line, atom by atom", "series": ["the Ga 2p line in this stack, by the atom's bonds and depth, with typical atoms of the commonest and the most unlike bondings", "the core lines of Al₀.₂₅Ga₀.₇₅As on GaAs(001) and of stacks of the same bonding, by the barrier's share of Al", "the Ga 2p line of a film, from that of the GaAs beside it, by the film"], "stack": "Al₀.₂₅Ga₀.₇₅As on GaAs(001)", "model": "The clean cell has 192 atoms and is 11.3 × 11.3 Å in the plane. It repeats 18 Å of GaAs and 16 Å of Al₀.₂₅Ga₀.₇₅As, with no vacuum. The cell is a coherent (001) superlattice of 18 Å of GaAs and 16 Å of Al₀.₂₅Ga₀.₇₅As, with GaAs's r²SCAN lattice constant in the plane (a = 5.668 Å). An alloy is ordered, so that each site's four neighbours have their sublattice's mean composition, and its band edges differ somewhat from a random one's. The alloy's cation planes are in turn pure Ga and half Al, so its nearest Al lies 3.5 Å from interface 1 and 0.7 Å from interface 2. It was built from the ideal lattices, and r²SCAN relaxed its atoms and its period.", "method": "XPS binding energies by ΔSCF in VASP 6.6.1, with plane waves to 420 eV and PAW potentials, in the screened hybrid HSE06, the meta-GGA r²SCAN and the GGA PBEsol, each self-consistent. A binding energy is the total energy with one core electron taken from one atom, less the ground state's, with the atoms held. The valence electrons relax about the hole. The hole is spherical and has no spin, and the other core electrons are frozen, so there are no multiplets, spin–orbit splittings, satellites or widths. The structures were relaxed beforehand in our DFT code's HSE06. The runs have the one k-point (¼, ¼, ¼). The electron leaves the cell, and the hole's periodic images are removed by this study's own solution of Komsa and Pasquarello's model, with the layers' calculated optical permittivities. That leaves a lone hole at its nearest interface, with the thick layer on each side going on for ever, and with any layer of under 8.5 Å between them as it is. No layer has free carriers. The PAW files are Al_GW, As_GW and Ga_d. VASP's warning from BRMIX comes once, as a charged cell's run starts from neutral atoms' densities, and is harmless there. Where mixing didn't settle, a run went on by direct minimisation, and any error from FEXCP is that first try's.", "known_errors": "Against measurements, this study's HSE06 values (r²SCAN's at metals) were off on average by 0.32 eV (28.4%) in 55 shifts of atoms at interfaces or defects (with the right sign in 50 of the 51 of 0.3 eV or more), 0.33 eV (12.1%) in 16 shifts between layers (with the right sign in 16 of the 16 of 0.3 eV or more) and 0.42 eV (42% of a typical shift of 1 eV) in 38 lines counted from another element's or from a metal's Fermi level. Our marks are 25% with nine right signs in ten for each of the first two groups, and 0.5 eV for the third. By those, the first misses. Without GeO₂'s values, whose miss led us to change Ge's PAW file, the first group was 0.29 eV (26.6%) off, and the first misses. 49 more measured values have no calculated one. A measured peak's assignment to a bonding is itself often inferred, and some were measured on another shell, as Ga's and Ge's 3d. Of the shifts in the first two groups, Ga's 6 were 0.39 eV (55%) off, too small. As a test of the frozen core, HSE06's shifts between gas molecules were set against all-electron ΔSCF in PySCF: Ga 2p was, on average over 2 shifts, 0.08 eV (5%) too large. In r²SCAN, a cell of twice the area moved six shifts in three clean stacks by up to 0.04 eV (4% of a shift of 1 eV), and a 4 × 4 mesh of k-points by up to 0.01. A shift between two layers includes this model's interface dipole. Its error can only be judged from the band offsets, which have the functional's own error too.", "conventions": "A shift is positive where the binding energy is higher, and counts from a layer's mean line in the clean stack: Ga 2p from that of the GaAs. A mean line is that of the layer's regular inner atoms, with their mean initial state and the mean screening of up to three of them. A shift's initial-state part is that of the core's Kohn–Sham level in the ground state, and its final-state part is the rest, which comes from how the hole is screened. Each binding energy is calculated as a difference from the same line in a gas. A shift uses no measured value. The valence edge of GaAs is its bulk's, at the layer's middle in the clean stack, in each functional's own bands, and a crystal's includes spin–orbit coupling. Its distance from this cell's last filled level is our DFT code's, with r²SCAN's for PBEsol. A measurement from the Fermi level is higher by that level's height over the edge. An IAO charge is an atom's charge in our DFT code's intrinsic atomic orbitals, in HSE06, without the hole. Atoms keep their numbers in the clean stack. A depth counts from the plane that divides two layers, which an interface's own atoms can lie on either side of. Interface 1 is the (001) interface of GaAs under Al₀.₂₅Ga₀.₇₅As. Interface 2 is the (001) interface of Al₀.₂₅Ga₀.₇₅As under GaAs.", "mean_lines": [{"line": "Ga 2p", "layer": "GaAs", "inner_atoms": 32, "of_which_a_hole_counts_in_the_mean": 1, "shift_eV": "the zero", "Ga 2p binding energy from the valence edge of GaAs, less that of gaseous GaCl₃ from the vacuum, eV": {"HSE06": -9.68, "r²SCAN": -9.43, "PBEsol": -9.14}, "standard_deviation_of_their_initial_state_shifts_in_PBEsol_eV": 0.0, "slope_of_the_layer's_initial_state_shifts_along_z_in_PBEsol_eV_per_nm": 0.0, "part of the line that is screening by the other layers, in the continuum model, eV": 0.0}, {"line": "Ga 2p", "layer": "Al₀.₂₅Ga₀.₇₅As", "inner_atoms": 24, "of_which_a_hole_counts_in_the_mean": 1, "shift_eV": {"HSE06": 0.04, "r²SCAN": 0.04, "PBEsol": 0.04}, "Ga 2p binding energy from the valence edge of GaAs, less that of gaseous GaCl₃ from the vacuum, eV": {"HSE06": -9.64, "r²SCAN": -9.39, "PBEsol": -9.1}, "standard_deviation_of_their_initial_state_shifts_in_PBEsol_eV": 0.0, "slope_of_the_layer's_initial_state_shifts_along_z_in_PBEsol_eV_per_nm": 0.0, "part of the line that is screening by the other layers, in the continuum model, eV": 0.0}], "atoms_with_a_hole": [{"atom": "Ga62", "place": "7.8 Å into the GaAs from interface 1", "bonds_angstrom": {"As50": 2.454, "As54": 2.454, "As66": 2.455, "As70": 2.455}, "iao_charge": 0.08, "Ga 2p shift, eV": {"HSE06": 0.0, "r²SCAN": 0.0, "PBEsol": 0.0}, "parts_of_PBEsol's_shift_eV": {"initial_state": 0.0, "final_state": 0.0}}, {"atom": "Ga92", "place": "2.1 Å into the GaAs from interface 1", "bonds_angstrom": {"As100": 2.454, "As101": 2.454, "As86": 2.454, "As83": 2.454}, "iao_charge": 0.08, "Ga 2p shift, eV": {"HSE06": 0.0, "r²SCAN": 0.0, "PBEsol": 0.0}, "parts_of_PBEsol's_shift_eV": {"initial_state": 0.0, "final_state": 0.0}}, {"atom": "Ga137", "place": "6.4 Å into the Al₀.₂₅Ga₀.₇₅As from interface 1", "bonds_angstrom": {"As129": 2.456, "As135": 2.456, "As151": 2.456, "As145": 2.456}, "iao_charge": 0.09, "Ga 2p shift, eV": {"HSE06": 0.04, "r²SCAN": 0.04, "PBEsol": 0.04}, "parts_of_PBEsol's_shift_eV": {"initial_state": 0.02, "final_state": 0.02}}, {"atom": "Ga189", "place": "0.7 Å into the Al₀.₂₅Ga₀.₇₅As from interface 2", "bonds_angstrom": {"As1": 2.456, "As5": 2.456, "As177": 2.456, "As181": 2.456}, "iao_charge": 0.09, "Ga 2p shift, eV": {"HSE06": 0.03, "r²SCAN": 0.03, "PBEsol": 0.03}, "parts_of_PBEsol's_shift_eV": {"initial_state": 0.02, "final_state": 0.01}}], "agreement_of_the_functionals_on_those_shifts": {"margin": 0.1, "all methods": {"on_each_atom's_sign": {"agree": 0, "disagree": 0, "too_close_to_tell": 4}, "on_each_pair's_order": {"agree": 0, "disagree": 0, "too_close_to_tell": 6}}, "r²SCAN against HSE06": {"on_each_atom's_sign": {"agree": 0, "disagree": 0, "too_close_to_tell": 4}, "on_each_pair's_order": {"agree": 0, "disagree": 0, "too_close_to_tell": 6}, "mean_difference": 0.0, "mean_absolute_difference_as_percent_of_the_mean_size": null, "mean_absolute_difference_in_changes_between_atoms_as_percent_of_their_mean_size": null}, "PBEsol against HSE06": {"on_each_atom's_sign": {"agree": 0, "disagree": 0, "too_close_to_tell": 4}, "on_each_pair's_order": {"agree": 0, "disagree": 0, "too_close_to_tell": 6}, "mean_difference": 0.0, "mean_absolute_difference_as_percent_of_the_mean_size": null, "mean_absolute_difference_in_changes_between_atoms_as_percent_of_their_mean_size": null}}, "PBEsol's initial-state shifts of all the Ga atoms, with no hole": [{"layer": "GaAs", "bonded_to": "four As", "atoms": 48, "mean_eV": 0.0, "range_eV": [0.0, 0.01]}, {"layer": "Al₀.₂₅Ga₀.₇₅As", "bonded_to": "four As", "atoms": 36, "mean_eV": 0.02, "range_eV": [0.01, 0.02]}], "median minutes for one hole on 32 CPUs, with each functional starting from the last one's orbitals": {"PBEsol": 5.4, "r²SCAN": 8.1, "HSE06": 33.2}, "run_times": ["single points of the ground state in VASP, in PBEsol, then r²SCAN, then HSE06 (192 atoms): 4,078 s on 32 vCPUs (AMD EPYC).", "single points with a core hole in VASP, in PBEsol, then r²SCAN, then HSE06, 4 runs (192 atoms): 2,728 to 3,164 s each on 32 vCPUs (AMD EPYC)."]}